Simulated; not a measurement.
{"film": "amorphous In–Zn oxide (In:Zn = 2:1)", "defect": "an added N₂ molecule", "series": "N₂ molecules in amorphous In–Zn oxide (In:Zn = 2:1), from site to site", "method": "Plane-wave PAW DFT in our DFT code, at the one k-point (¼, ¼, ¼) and at the film's own fixed lattice. r²SCAN found the structures, with the middle of a smooth cutoff at 330 eV in the searches and then at 540 eV. HSE06, DD-PBE0 and HISS are single points at those structures, at 510 eV. DD-PBE0 has 1/ε∞ = 0.246 of exact exchange, by the film's calculated ε∞, and HISS is a double range-separated hybrid. An even number of electrons was relaxed without spin, and then tested for a lower magnetic state in r²SCAN, but not in the hybrids. \"HSE06, relaxed\" is no single point, but has each structure converged again in HSE06. At each charge DFT relaxed starting structures about the site. Where a first round of those gave a form of the wanted sort, with an even number of electrons, a learned potential proposed more. The lowest form of that sort was taken, which needn't be the lowest in the cell. Where hops were searched, it then settled, step by step, into any lower minimum that it reaches with its charge kept, either over less than 0.2 eV or, if that minimum is no hop away, by a way no higher than its lowest hop. The film wasn't annealed about it. Only whole, neutral N₂ was searched. The first starts lay within about 3.5 Å of the chosen O, and were followed wherever they relaxed to. No dispersion correction was added, which would lower a molecule's energy in the film. Its turning and rattling are treated as harmonic vibrations, which is crude in a wide void. A hop moves the defect by over 1.5 Å, or changes which anions are bonded to each other. It keeps its charge all the way, and in r²SCAN has a barrier back of at least 0.15 eV. Ways on which the charge leaves for a band weren't aimed at, and don't count. A hop may only cross the void that it's in, and leaving that can take several times as much, so the lowest doesn't show how mobile it is. It starts beside its cell's widest void, so the barriers to leaving that are probably higher than those between narrower places. A hop's barrier is r²SCAN's highest saddle over the start, with no zero-point energy or correction for images. Where it has several, those within 0.1 eV of that one were tested too, and some lower ones, as where its prefactor is large. Its rate adds the waiting time over any of them that lengthens the wait by a quarter or more in some method. An untested one may still be the slowest. A rate is along that one way, and counts no time in any minimum but the start. A hop's end may fall further. A single hop may be undone, so these aren't the activation energies of diffusion. Climbing-image nudged elastic bands (NEBs) ran towards the likeliest neighbouring minima. A saddle was sought at each hump, and any that converged was relaxed down both sides, until saddles, or NEBs with no hump, joined the two ends, or a few rounds had run. The lowest hops found are given, with each sort of end in turn. Rates are from harmonic transition-state theory with quantum modes and no thermal expansion, times Skodje and Truhlar's tunnelling factor for a parabolic barrier. A prefactor is one saddle's rate divided by exp(−barrier/kT), so it includes the zero-point energy, which the barrier leaves out. Every method's rate has r²SCAN's prefactor, in which any other mode within 15 cm⁻¹ of zero counts as 15. The modes are the whole cell's, at the lower cutoff. Structures and charges are r²SCAN's. A way that was still unjoined after a few rounds of NEBs was dropped, unless those put it under every joined hop, in which case more were run. In, Ga and Zn count as bonded to O, F or N within 2.65, 2.35 and 2.5 Å, and to Cl within 0.35 more. Two anions are bonded within 2.1 Å, or 2.3 with Cl. A metal's count of O leaves out an added O₂. Its bond to O is broken or made if it passes that length by 0.15 Å on both sides.", "film's_making": "The film is modelled by 8 cubic, periodic and stoichiometric cells of 168 atoms, with no surface and no hydrogen of their own. A learned potential cooled each from a melt, at 30 K/ps from 1,900 to 700 K, at no pressure. Most compositions were cooled more slowly, but those like this one then tend to crystallise. r²SCAN relaxed the cells to zero pressure, though a cube keeps a shear stress of about 1 GPa, and aged them: it put a vacancy (neutral, and +2) or a proton at each O, or a hydride beside each metal atom, relaxed, undid that and relaxed again, and kept any form that was over 0.04 eV lower with no O–O or metal–metal bond. A wider search can still find lower ones. A sputtered or ALD film isn't made so, and its structure may differ.", "known_errors": "At 14 sites of seven such defects in two compositions, r²SCAN's search was repeated with about twice the starts and paths. Two, of F and Cl in an O's place, found lower starts and hadn't ended. Of the others' 14 lowest barriers, eight stayed within 0.05 eV, and six fell, by 3 to 23%, so a lower hop is often missed. Converged again in cells four times as large, in r²SCAN at the lower cutoff, 13 barriers moved by 0.06 eV (root mean square; 4% of their mean), and one of them by about 20%. Another, which moves 26 atoms, didn't converge there. At the same structures, 94 r²SCAN barriers, none of them O₂'s, differed in VASP by 0.05 eV (root mean square; 4% of their mean), and the oxide ion's by 9%. Against the RPA at the same structures, 131 barriers of F, Cl, N₂ and the oxide ion differed by 8% in r²SCAN, 4% in HSE06, 5% in DD-PBE0 and 14% in HISS (root mean squares, over their mean of 1.3 eV). These defects' prefactors weren't tested, and nor was the harmonic approximation.", "lab_check": "We know of no measured barrier or rate that is surely this defect's, so these values are unchecked.", "cell": {"atoms": "In48 Zn24 O96", "side_Å": 13.08, "film's_density_g/cm³": 6.48}, "site": "cell 8, site 117, an O that was chosen beside its cell's widest void", "charges": [{"charge": "0", "start": {"it_is": "an N₂ molecule", "bonds": ["N–N at 1.092 Å"], "its_anions": [{"atom": "N", "its_metals_(and_how_many_O_each_has)": "none", "Bader_charge_e": -0.06}, {"atom": "N", "its_metals_(and_how_many_O_each_has)": "none", "Bader_charge_e": -0.05}]}, "search": "12 relaxations at neighbouring places, 18 NEBs and 17 saddles, some of which may be the same", "hops": [{"hop": "N₂ moves to another place", "its_move_Å": 4.03, "saddles_on_the_way": 1, "film's_change": {"furthest_move": "N by 4.64 Å", "move_over_0.5_Å": "2 N and 1 Zn", "bonds_broken": "1 In–O", "bonds_made": "1 Zn–O"}, "saddle": {"its_unstable_mode_moves_most": "N", "bonds": ["N–N at 1.096 Å"], "its_anions": [{"atom": "N", "its_metals_(and_how_many_O_each_has)": "none", "Bader_charge_e": 0.01}, {"atom": "N", "its_metals_(and_how_many_O_each_has)": "In at 2.52 Å (5 O)", "Bader_charge_e": -0.1}], "atoms_within_3.5_Å_of_the_moving_N_xyz": "N 0.00 0.00 0.00; N 0.14 -1.09 0.05; In -2.22 1.09 -0.46; O 1.93 -0.90 1.67; O -2.45 -0.23 1.14; O -1.52 0.10 -2.26; O 1.31 1.79 -1.60; O 2.17 -1.40 -1.46; In -1.28 -1.18 2.57; O -0.14 0.46 3.34; In -1.97 -1.91 -2.14; O -1.48 2.79 -1.48", "imaginary_wavenumber_cm⁻¹": 54}, "end": {"it_is": "an N₂ molecule", "bonds": ["N–N at 1.099 Å"], "its_anions": [{"atom": "N", "its_metals_(and_how_many_O_each_has)": "none", "Bader_charge_e": 0.02}, {"atom": "N", "its_metals_(and_how_many_O_each_has)": "In at 2.53 Å (5 O)", "Bader_charge_e": -0.15}]}, "end_over_the_start_eV": {"r²SCAN": 0.58, "HSE06": 0.48, "DD-PBE0": 0.48, "HISS": 0.4}, "barrier_eV": {"r²SCAN": 1.19, "HSE06": 1.0, "DD-PBE0": 1.0, "HISS": 0.88}, "barrier's_range_across_methods": {"eV": 0.31, "percent_of_their_mean": 31}, "zero-point_change_eV": 0.06, "rates": {"100 °C": {"prefactor_THz": 0.45, "log10_of_the_rate_per_second": {"r²SCAN": -4.4, "HSE06": -1.8, "DD-PBE0": -1.9, "HISS": -0.2}, "range_in_decades": 4.2}, "250 °C": {"prefactor_THz": 0.61, "log10_of_the_rate_per_second": {"r²SCAN": 0.3, "HSE06": 2.2, "DD-PBE0": 2.1, "HISS": 3.3}, "range_in_decades": 3.0}, "400 °C": {"prefactor_THz": 0.69, "log10_of_the_rate_per_second": {"r²SCAN": 2.9, "HSE06": 4.4, "DD-PBE0": 4.3, "HISS": 5.3}, "range_in_decades": 2.3}}, "notes": ["At the saddle, a run in relaxed HSE06 failed."]}], "barriers_of_the_other_hops_that_were_found,_in_r²SCAN_at_the_lower_cutoff_eV": [3.55], "notes": ["At the start, relaxing in HSE06 led to another structure, with a move of 0.6 Å, so that has no value."]}], "note_on_the_runs": "A run of rough relaxations has up to four, with the time of all and the steps of the longest.", "run_times": ["rough r²SCAN relaxations of a search, in our DFT code, 3 runs (170 atoms): 654 to 1,303 s each on 4 vCPUs (AMD EPYC, AMD EPYC 9755, Intel Xeon).", "rough r²SCAN bands, with their saddles and descents, in our DFT code, 18 runs (170 atoms): 219 to 3,589 s each on 4 vCPUs (AMD EPYC, AMD EPYC 9755, Intel Xeon).", "r²SCAN saddle search and single point, in our DFT code (170 atoms): 462 s on 8 vCPUs (Intel Xeon 6975P-C).", "single points in HSE06, DD-PBE0, HISS, with the search for lower states, in our DFT code, 2 runs (170 atoms): 43 to 44 s each on one H100.", "r²SCAN relaxation and single point, in our DFT code (170 atoms): 314 s on 8 vCPUs (AMD EPYC 9755).", "HSE06 relaxation and single point, in our DFT code (170 atoms): 23 s on one H100.", "the whole cell's rough r²SCAN force constants, by finite differences, in our DFT code, 2 runs (170 atoms): 259 to 297 s each on one H100."]}